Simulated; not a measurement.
{"material": "P6₃/mmc Cd(10-10) on P6₃mc InN(11-20)", "family": "metals on semiconductors and insulators", "design": {"substrate": "InN", "film": "Cd", "fit": 1}, "method": "One abrupt interface between two stoichiometric slabs in vacuum, at 0 K, with the film strained to the substrate. Indices are on the axes of each space group's standard setting. Each crystal was relaxed beforehand in r²SCAN+rVV10 in VASP. The learned potential PET-MAD ranked its faces and endings, and with D3 chose the arrangement, and but for magnetic metals and some other magnets set the film's thinning and inner displacements and each slab's far face, which DFT holds as they are. r²SCAN+rVV10 in our DFT code (PAW, 480 eV, dipole correction) relaxed up to 6 Å on each side of the interface, and the same atoms of each slab alone, for up to three pairs of endings. The values are those of the pair with the highest work of separation less the cost of its two cuts, which is the potential's less what the bare slabs gain in DFT. Band edges are those of the unstrained bulk crystals in HSE06, plus any spin–orbit shift from r²SCAN in VASP, lined up by the atoms' potentials in each slab's middle, and followed to the interface along any field there.", "check_against_measurements": {"summary": "The barriers were compared with published measurements on 249 pairs, whatever face was measured and with a pair's two barriers related by its measured gap, and were 0.45 eV off for electrons and 0.53 for holes (root mean square), with the largest misses on wide gaps. Their differences between two substrates under one metal beat predicting none, though for electrons only narrowly without the gaps of over 5 eV, but those between two metals on one substrate didn't: they were 0.44 eV off against 0.38, though 70% of those measured at 0.2 eV or more had the right sign. The works were compared with those of 62 pairs, mostly from liquid drops on ceramics or glass and then raised by 28% (the median by which the solid metals' calculated surface energies exceed their liquids' measured surface tensions), and were 0.76 J/m² too high on average, most of all on nitrides, SiC and diamond, and their differences were worse than predicting none (1.04 against 0.54 J/m²). The dipole is unchecked. Where two metals' barriers were calculated to differ by 0.65 eV or more, the measured difference was typically a third of that, so a ranking of metals is the calculation's, and may not hold in real contacts. The 25 electron barriers that were calculated at 0.6 eV or less, with 1.5 eV or more for holes, were 0.5 eV too low on average. About a fifth of the library was added after this comparison: most of its magnets, ordered alloys and semimetals, every crystal of over 24 atoms, and those with Pr, Nd or a noble gas. Eleven electron barriers with those metals, seven of them Cr's, were then 0.77 eV off, or 0.43 without Cr on BN, which was 2.2 eV too low. Three more were stopped unfinished.", "properties": {"electron barrier": {"bar": "missed, with an error in a change of substrate of 0.63 eV, against a bar of 0.40 and 1.31 for predicting no change", "least_change_taken_as_resolved": "0.65 eV"}, "hole barrier": {"bar": "missed, with an error in a change of substrate of 0.80 eV, against a bar of 0.40 and 1.71 for predicting no change", "least_change_taken_as_resolved": "0.8 eV"}}, "failed": {"a barrier's change between two metals on one substrate": "an error of 0.44 eV, against a bar of 0.40 and 0.38 for predicting no change", "work of separation": "an error in a change of 1.04 J/m², against a bar of 0.45 and 0.54 for predicting no change"}}, "known_limit": "Against measurements of liquid metals on crystals with a gap, this method's works of separation did worse than predicting no change. They are those of ideal, clean faces, and can be many times the measured ones, above all on diamond, SiC and nitrides.", "warnings": ["Nothing tests how far the two crystals would react in time, or whether this interface could be grown. Other faces, endings or oxygen contents can give very different values."], "caution": "Some of these results are doubtful; see the notes after them.", "substrate": {"formula": "InN", "space_group": "P6_3mc", "lattice_lengths_A": [3.54, 3.54, 5.723], "face": "(11-20)", "cells_in_the_ending": 1, "outer_planes_before_relaxing": "In₂N₂, In₂N₂ at 1.8 Å", "on_the_relaxed_bare_face": "each element's outermost atom lies at a depth of 0.0 Å for N and 0.2 Å for In", "hse06_gap_eV": 0.68, "r2scan_rvv10_gap_without_spin_orbit_coupling_eV": 0.04, "spin_orbit_coupling_included": true, "bare_ionisation_energy_eV": 5.95, "bare_electron_affinity_eV": 5.27}, "film": {"formula": "Cd", "space_group": "P6_3/mmc", "lattice_lengths_A": [2.981, 2.981, 5.549], "face": "(10-10)", "cells_in_the_ending": 1, "outer_planes_before_relaxing": "Cd, Cd at 0.9 Å, Cd at 2.6 Å", "note": "The lattice lengths are the unstrained crystal's, and the bare levels the strained film's.", "bare_work_function_eV": 4.12}, "fit": "2 cells of Cd(10-10) on 1 of InN(11-20), with [0001] along [0001], in 35.1 Å² and 72 atoms; the film is strained by +3.1% and +2.9% in the plane and −2.9% along its normal", "values": {"electron_barrier_eV": -0.57, "hole_barrier_eV": 1.25, "work_of_separation_J_per_m2": 1.57, "shortest_distance_across_A": 2.17, "interface_dipole_eV": -0.59}, "standard_errors": {"electron_barrier_eV": 0.57, "hole_barrier_eV": 0.57, "interface_dipole_eV": 0.57}, "definitions": {"electron_barrier_eV": "The substrate's conduction edge less the Fermi level.", "hole_barrier_eV": "The Fermi level less the substrate's valence edge.", "work_of_separation_J_per_m2": "The energy to part the interface into two relaxed slabs, with the film still strained.", "shortest_distance_across_A": "The shortest distance between an atom of the substrate and one of the film.", "interface_dipole_eV": "How far joining raises the film's levels against the substrate's, from where a common vacuum level puts them.", "standard_errors": "Rough allowances for tied endings, a field in a slab, charge in r²SCAN's bands or a semimetal's gap on the k-mesh. They aren't statistical, and leave out the method's own error."}, "search": ["the learned potential PET-MAD, with D3's dispersion, relaxed 32 placings, and has a work of separation of 1.55 J/m² for this one", "InN ends, before relaxing and in one cell of its face, in In₂N₂, In₂N₂ at 1.8 Å", "Cd ends, before relaxing and in one cell of its face, in Cd, Cd at 0.9 Å, Cd at 2.6 Å"], "other_endings": [], "bonding": "shortest distance across 2.17 Å (Cd–N, the film's atom first); contacts within 1.17 times their covalent radii and 0.7 Å of both atoms' shortest: Cd–N 5.7 per nm² at 2.17–2.18 Å, Cd–In 5.7 per nm² at 2.93 Å", "structure": {"cell_A": [[5.723, 0.0, 0.0], [0.0, 6.132, 0.0], [0.0, 0.0, 48.0]], "symbols": "In In N N In In N N In In N N In In N N In In N N In In N N In In N N In In N N In In N N In In N N In In N N In In N N In In N N Cd Cd Cd Cd Cd Cd Cd Cd Cd Cd Cd Cd Cd Cd Cd Cd Cd Cd Cd Cd", "substrate_atoms": 52, "positions_from_the_learned_potential_A": [[5.6, 3.88, 7.2], [2.74, 2.25, 7.2], [3.57, 4.13, 6.95], [0.71, 2.0, 6.95], [0.01, 0.99, 8.7], [2.87, 5.14, 8.71], [3.57, 1.03, 8.75], [0.71, 5.1, 8.75], [0.0, 4.08, 10.54], [2.87, 2.05, 10.54], [3.56, 4.1, 10.51], [0.7, 2.03, 10.5], [0.01, 1.02, 12.28], [2.87, 5.11, 12.28], [3.57, 1.02, 12.28], [0.7, 5.11, 12.28], [0.01, 4.09, 14.05], [2.87, 2.04, 14.05], [3.57, 4.09, 14.05], [0.7, 2.04, 14.05], [0.01, 1.02, 15.82], [2.87, 5.11, 15.82], [3.57, 1.02, 15.82], [0.7, 5.11, 15.82], [0.01, 4.09, 17.59], [2.87, 2.04, 17.59], [3.57, 4.09, 17.59], [0.7, 2.04, 17.59], [0.01, 1.02, 19.37], [2.87, 5.11, 19.37], [3.57, 1.02, 19.37], [0.7, 5.11, 19.37], [0.01, 4.09, 21.14], [2.87, 2.04, 21.14], [3.57, 4.09, 21.14], [0.7, 2.04, 21.14], [0.01, 1.02, 22.91], [2.87, 5.11, 22.91], [3.57, 1.02, 22.91], [0.7, 5.11, 22.91], [0.01, 4.09, 24.67], [2.87, 2.04, 24.67], [3.57, 4.08, 24.66], [0.71, 2.05, 24.67], [0.0, 1.02, 26.42], [2.88, 5.1, 26.42], [3.56, 1.01, 26.46], [0.71, 5.12, 26.45], [0.06, 4.12, 28.23], [2.87, 2.02, 28.25], [3.63, 4.03, 28.12], [0.71, 2.07, 28.16], [1.64, 1.11, 41.05], [4.51, 5.71, 40.49], [1.65, 5.71, 38.48], [4.51, 4.18, 37.8], [1.65, 1.12, 36.02], [4.51, 5.71, 35.18], [1.97, 5.84, 33.48], [4.06, 3.84, 32.54], [2.58, 1.57, 31.16], [0.65, 4.58, 31.06], [1.64, 4.18, 41.05], [4.51, 2.64, 40.49], [1.65, 2.64, 38.48], [4.51, 1.11, 37.8], [1.65, 4.18, 36.02], [4.51, 2.65, 35.18], [1.36, 2.84, 33.47], [5.01, 0.8, 32.66], [3.19, 5.16, 29.93], [5.53, 1.14, 29.9]], "relaxed_positions_A": [[5.6, 3.88, 7.2], [2.74, 2.25, 7.2], [3.57, 4.13, 6.95], [0.71, 2.0, 6.95], [0.01, 0.99, 8.7], [2.87, 5.14, 8.71], [3.57, 1.03, 8.75], [0.71, 5.1, 8.75], [0.0, 4.08, 10.54], [2.87, 2.05, 10.54], [3.56, 4.1, 10.51], [0.7, 2.03, 10.5], [0.01, 1.02, 12.28], [2.87, 5.11, 12.28], [3.57, 1.02, 12.28], [0.7, 5.11, 12.28], [0.01, 4.09, 14.05], [2.87, 2.04, 14.05], [3.57, 4.09, 14.05], [0.7, 2.04, 14.05], [0.01, 1.02, 15.82], [2.87, 5.11, 15.82], [3.57, 1.02, 15.82], [0.7, 5.11, 15.82], [0.01, 4.09, 17.59], [2.87, 2.04, 17.59], [3.57, 4.09, 17.59], [0.7, 2.04, 17.59], [0.01, 1.02, 19.37], [2.87, 5.11, 19.37], [3.57, 1.02, 19.37], [0.7, 5.11, 19.37], [0.01, 4.09, 21.14], [2.87, 2.04, 21.14], [3.57, 4.09, 21.14], [0.7, 2.04, 21.14], [0.01, 1.02, 22.91], [2.87, 5.11, 22.91], [3.57, 1.02, 22.91], [0.7, 5.11, 22.91], [0.01, 4.09, 24.67], [2.87, 2.05, 24.68], [3.57, 4.08, 24.66], [0.71, 2.05, 24.66], [-0.0, 1.03, 26.42], [2.88, 5.11, 26.43], [3.56, 1.02, 26.46], [0.71, 5.13, 26.44], [0.06, 4.12, 28.22], [2.86, 2.03, 28.24], [3.63, 4.04, 28.12], [0.7, 2.07, 28.16], [1.66, 1.02, 41.06], [4.52, 5.62, 40.5], [1.67, 5.62, 38.49], [4.53, 4.09, 37.81], [1.66, 1.02, 36.03], [4.53, 5.62, 35.19], [2.0, 5.81, 33.46], [4.11, 3.82, 32.59], [2.67, 1.57, 31.12], [0.62, 4.65, 31.04], [1.66, 4.08, 41.06], [4.52, 2.55, 40.5], [1.67, 2.55, 38.49], [4.53, 1.02, 37.81], [1.66, 4.09, 36.03], [4.53, 2.56, 35.19], [1.39, 2.8, 33.43], [5.03, 0.79, 32.73], [3.2, 5.09, 29.99], [5.56, 1.22, 29.96]], "largest_force_eV_per_A": 0.016}, "notes_on_the_results": {"warnings": ["r²SCAN all but closes InN's gap, so its edges are less sure.", "The Fermi level has reached r²SCAN's own conduction band, whose carriers hold it back, so the barriers are less sure. The edges are read just behind the relaxed atoms.", "A negative barrier's size isn't reliable, since the edges were corrected after the charge had settled, and the k-mesh misses the band's extremum. It means that there is little or no barrier, and that the other is about the gap.", "The joined cell has rearranged, moving an atom of Cd in Cd by 2.2 Å, and another search could end elsewhere.", "Alone, the slab of Cd has rearranged, moving an atom of Cd by 1.3 Å. Its bare levels are that slab's, and the work is measured against it."]}, "run_times": ["structure search with the learned potential PET-MAD and D3 (72 atoms): 182 s on 16 vCPUs (AMD EPYC).", "r²SCAN+rVV10 potentials and edges of a bulk crystal in our DFT code (4 atoms): 4 s on 16 vCPUs (AMD EPYC).", "HSE06 band edges of a bulk crystal in our DFT code (4 atoms): 6 s on 16 vCPUs (AMD EPYC).", "r²SCAN+rVV10 relaxation of a slab in our DFT code, 3 runs (20 to 72 atoms): 81 to 473 s each on 16 vCPUs (Intel Xeon).", "r²SCAN+rVV10 single point of a slab in our DFT code, 3 runs (20 to 72 atoms): 22 to 234 s each on 16 vCPUs (Intel Xeon)."]}